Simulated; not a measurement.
{"subject": "Segregation of Hf to the Σ13 (320)[001] symmetric tilt boundary of Cu (fcc)", "series": ["Guests at the Σ13 (320)[001] symmetric tilt boundary of Cu (fcc), in which the guest changes", "Hf at the grain boundaries of Cu (fcc), in which the boundary changes", "Hf at the Σ13 (320)[001] symmetric tilt boundary of fcc metals, in which the host changes"], "method": "Plane-wave PAW r²SCAN, at a cutoff of 450 eV, with no spin–orbit coupling, zero-point energy or entropy. The periodic cell has 150 sites and one guest for every 0.69 nm² of the boundary, 8.4 Å from its images. Its size is fixed, and its second boundary, whose atoms are held, is 12.6 Å away. The learned potential PET-MAD proposed forms at the boundary from 23 starts. r²SCAN relaxed 7 of those forms, mostly the likeliest to be lowest. The perfect crystal, in a cell of 108 sites, was searched likewise. The starts had the guest both on sites and in holes, and an atom that it replaces goes to the perfect crystal. A guest beside a vacancy wasn't tried, and a large one may lie lower there. Relaxations ran to 0.015 eV/Å, looser than the program's default, on 6 k-points with a Gaussian smearing of 0.25 eV. Each energy is a single point on 35 k-points, at a smearing of 0.15 eV, with a search for lower electronic states, extrapolated to no smearing. In those the program solves a few k-points and interpolates to the rest, which isn't its default, and the search's trials take a coarser mesh. The other cells' meshes are about as dense. The other methods are such single points on r²SCAN's lowest structures, scaled to their own volume of Cu: PBEsol (360 eV, lengths × 0.9964) and RPBE (360 eV, lengths × 1.0269). Neighbours are an element's atoms up to 1.25 times as far as its nearest. A segregation energy is a form's energy less that of the guest's lowest form in the perfect crystal, so a negative one means that the boundary binds it. Whether the guest would dissolve or precipitate isn't tested.", "known_errors": "In our tests on 14 cases in metals, twice the area moved the lowest segregation energy by 0.04 eV on average (6% of the mean size, and at most 0.20 eV), and the change in the work of separation by 0.05 eV on average (5% of the mean size, and at most 0.39 eV). Harder searches on other potentials found a form over 0.05 eV lower, in the bulk or at the boundary, in none of 40 random cases, and on the faces in 1 of 40.", "lab_check": "This sort missed its lab check, of segregation energies in metals. Differences between guests' enthalpies in one metal were off by 0.43 eV, or 139% of their measured size. The median of three of our higher-energy boundaries stood for a polycrystal. Ours is the lowest site's energy at 0 K, while a measurement is made hot, and averages over many sites.", "clean_boundary": {"method": "r²SCAN", "crystal": "fcc", "sigma": 13, "disorientation_deg": 22.62, "energy_J_m2": 0.842, "excess_volume_A": 0.23, "work_of_separation_J_m2": 3.01, "roomiest_hole_radius_A": 1.97, "roomiest_hole_radius_in_the_bulk_A": 1.79, "repeat_in_coincidence_cells": 1, "found_by": "A search of 3,648 trials on interatomic potentials, ranked by the learned PET-MAD, varied the grains' slide, the boundary's number of atoms and its repeat, at the crystal's composition. r²SCAN relaxed the lowest candidates, and this is the lowest of those that ended soundly, or the simplest that ties with it. Another form lies within 3% of its energy."}, "in_the_perfect_crystal": [{"form": "in place of Cu", "r²SCAN": {"site_without_the_guest": {"neighbours": "12 Cu at a mean 2.53 Å", "Voronoi_volume_A3": 11.4}, "guest_to_neighbours_A": {"Cu": [2.62, 2.62, 2.62, 2.62, 2.62, 2.62, 2.62, 2.62, 2.62, 2.62, 2.62, 2.62]}, "guest_Voronoi_volume_A3": 12.7, "largest_move_of_the_host_A": 0.09, "guest_Bader_charge_e": 1.55}}], "at_the_boundary": [{"form": "in place of Cu, on the plane (the roomiest site)", "such_places_per_nm2": 4.34, "r²SCAN": {"site_without_the_guest": {"neighbours": "13 Cu at a mean 2.68 Å", "Voronoi_volume_A3": 13.4}, "guest_to_neighbours_A": {"Cu": [2.72, 2.72, 2.72, 2.72, 2.72, 2.72, 2.75, 2.75, 2.75, 2.75, 2.77, 2.84, 2.84]}, "guest_Voronoi_volume_A3": 14.7, "largest_move_of_the_host_A": 0.14, "guest_Bader_charge_e": 1.65, "segregation_energy_eV": -1.15}}, {"form": "in place of Cu, 2.7 Å from the plane", "such_places_per_nm2": 8.68, "r²SCAN": {"site_without_the_guest": {"neighbours": "12 Cu at a mean 2.55 Å", "Voronoi_volume_A3": 11.8}, "guest_off_that_site_A": 0.46, "guest_to_neighbours_A": {"Cu": [2.67, 2.68, 2.68, 2.73, 2.73, 2.76, 2.76, 2.78, 2.78, 2.79, 2.8, 2.82, 2.88]}, "guest_Voronoi_volume_A3": 14.7, "largest_move_of_the_host_A": 1.11, "guest_Bader_charge_e": 1.66, "segregation_energy_eV": -0.76}}, {"form": "in place of Cu, 1.7 Å from the plane", "such_places_per_nm2": 8.68, "r²SCAN": {"site_without_the_guest": {"neighbours": "11 Cu at a mean 2.56 Å", "Voronoi_volume_A3": 12.5}, "guest_off_that_site_A": 0.5, "guest_to_neighbours_A": {"Cu": [2.53, 2.54, 2.64, 2.69, 2.69, 2.74, 2.75, 2.81, 2.94, 2.94, 2.95, 3.03, 3.04, 3.11, 3.11]}, "guest_Voronoi_volume_A3": 14.6, "largest_move_of_the_host_A": 0.43, "guest_Bader_charge_e": 1.66, "segregation_energy_eV": -0.66}}, {"form": "on a site of Cu, whose atom it has pushed into a hole, on the plane", "such_places_per_nm2": 4.34, "r²SCAN": {"site_without_the_guest": {"neighbours": "13 Cu at a mean 2.68 Å", "Voronoi_volume_A3": 13.4}, "guest_to_neighbours_A": {"Cu": [2.57, 2.66, 2.66, 2.72, 2.73, 2.73, 2.76, 2.76, 2.77, 2.77, 2.89, 2.89, 3.0, 3.0]}, "guest_Voronoi_volume_A3": 14.5, "largest_move_of_the_host_but_for_the_pushed_atom_A": 0.4, "guest_Bader_charge_e": 1.66, "segregation_energy_eV": -0.63}}, {"form": "on a site of Cu, whose atom it has pushed into a hole, 1.3 Å from the plane", "such_places_per_nm2": 8.68, "r²SCAN": {"site_without_the_guest": {"neighbours": "12 Cu at a mean 2.56 Å", "Voronoi_volume_A3": 11.8}, "guest_to_neighbours_A": {"Cu": [2.63, 2.65, 2.65, 2.66, 2.66, 2.66, 2.71, 2.73, 2.73, 2.74, 2.77, 2.82, 2.82]}, "guest_Voronoi_volume_A3": 13.7, "largest_move_of_the_host_but_for_the_pushed_atom_A": 0.59, "guest_Bader_charge_e": 1.61, "segregation_energy_eV": -0.33}}, {"form": "in place of Cu, 1.3 Å from the plane", "such_places_per_nm2": 8.68, "r²SCAN": {"site_without_the_guest": {"neighbours": "12 Cu at a mean 2.56 Å", "Voronoi_volume_A3": 11.8}, "guest_to_neighbours_A": {"Cu": [2.58, 2.61, 2.61, 2.63, 2.64, 2.64, 2.67, 2.69, 2.69, 2.72, 2.73, 2.73]}, "guest_Voronoi_volume_A3": 13.4, "largest_move_of_the_host_A": 0.19, "guest_Bader_charge_e": 1.56, "segregation_energy_eV": -0.25}}, {"form": "in place of Cu, 1.1 Å from the plane (the tightest site)", "such_places_per_nm2": 8.68, "r²SCAN": {"site_without_the_guest": {"neighbours": "10 Cu at a mean 2.46 Å", "Voronoi_volume_A3": 11.3}, "guest_off_that_site_A": 0.41, "guest_to_neighbours_A": {"Cu": [2.43, 2.56, 2.56, 2.61, 2.64, 2.68, 2.68, 2.69, 2.69, 2.8, 3.0, 3.0]}, "guest_Voronoi_volume_A3": 13.7, "largest_move_of_the_host_A": 0.64, "guest_Bader_charge_e": 1.57, "segregation_energy_eV": 0.16}}], "lowest_form": {"segregation_energy_eV": {"r²SCAN": -1.15, "PBEsol": -1.16, "RPBE": -0.94}, "agreement": "The methods agree on the sign. In r²SCAN, PBEsol and RPBE the boundary binds the guest. They span 0.22 eV, or 19% of the largest."}, "cohesion": {"method": "The cell is parted at the weakest cut that was found for the clean boundary (others may be as weak) by 13 Å of vacuum, with a dipole correction, and relaxed. The change in the work of separation is the guest's energy on the faces less that in its lowest form at the boundary (Rice and Wang's measure), so a positive one strengthens it and a negative one embrittles it. This is ideal brittle parting, with no plasticity, and it matters only as far as the guest gathers there. r²SCAN relaxed 4 of the potential's forms on the faces.", "lab_check": "This sort passed its lab check, of the sign of a guest's effect on cohesion in metals. Most of those measurements are loose, and the size of the change is unchecked.", "with_the_guest_in_its_lowest_form_on_or_just_under_either_face": {"form": "in place of Cu, 2.2 Å beneath the outermost plane of a face", "r²SCAN": {"site_without_the_guest": {"neighbours": "12 Cu at a mean 2.52 Å", "Voronoi_volume_A3": 11.3}, "guest_to_neighbours_A": {"Cu": [2.51, 2.6, 2.61, 2.63, 2.64, 2.64, 2.64, 2.64, 2.64, 2.64, 2.64, 2.69]}, "guest_Voronoi_volume_A3": 12.8, "largest_move_of_the_host_A": 0.25, "guest_Bader_charge_e": 1.55, "change_in_work_function_eV": -0.07, "segregation_energy_eV": -0.32}, "change_in_work_of_separation_eV_per_guest": {"r²SCAN": 0.83, "PBEsol": 0.84, "RPBE": 0.67}, "at_this_coverage": {"r²SCAN": {"J_m2": 0.19, "percent_of_the_clean_work": 6.4}}, "agreement": "The methods agree on the sign. In r²SCAN, PBEsol and RPBE it raises the work of separation of the boundary. They span 0.17 eV, or 20% of the largest."}, "with_the_guest_left_where_that_cut_finds_it": {"form": "in place of Cu, 0.1 Å beneath the outermost plane of a face", "r²SCAN": {"site_without_the_guest": {"neighbours": "7 Cu at a mean 2.48 Å"}, "guest_to_neighbours_A": {"Cu": [2.62, 2.62, 2.62, 2.62, 2.62, 2.67, 2.69]}, "largest_move_of_the_host_A": 0.16, "guest_Bader_charge_e": 1.42, "change_in_work_function_eV": -0.37, "segregation_energy_eV": -0.07}, "change_in_work_of_separation_eV_per_guest": {"r²SCAN": 1.08, "PBEsol": 1.08, "RPBE": 1.23}, "at_this_coverage": {"r²SCAN": {"J_m2": 0.25, "percent_of_the_clean_work": 8.3}}, "agreement": "The methods agree on the sign. In r²SCAN, PBEsol and RPBE it raises the work of this parting, which isn't the easiest. They span 0.15 eV, or 12% of the largest."}}, "structure": {"about": "The lowest form at the boundary, relaxed in r²SCAN, in Å, from the guest outwards. The boundary is normal to z.", "cell": [[5.363, 6.446, 0.0], [-5.363, 6.446, 0.0], [0.0, 0.0, 25.242]], "atoms": "Hf 0.00 0.00 0.00; Cu 0.00 -2.46 1.16; Cu 0.00 -2.46 -1.16; Cu 1.82 1.54 1.31; Cu 1.82 1.54 -1.31; Cu -1.82 1.54 -1.31; Cu -1.82 1.54 1.31; Cu 1.80 -0.92 1.87; Cu 1.80 -0.92 -1.87; Cu -1.80 -0.92 -1.86; Cu -1.80 -0.92 1.86; Cu 0.00 2.77 0.00; Cu 0.00 0.53 -2.79; Cu 0.00 0.53 2.79; Cu 3.50 0.00 0.00; Cu -3.51 0.00 0.00; Cu 0.00 3.02 2.46; Cu 0.00 3.02 -2.46; Cu 0.00 -1.90 3.47; Cu 0.00 -1.90 -3.47; Cu 1.77 -3.76 0.00; Cu -1.78 -3.76 0.00; Cu 3.59 0.52 2.75; Cu 3.59 0.52 -2.75; Cu -3.59 0.52 -2.75; Cu -3.59 0.52 2.75; Cu 1.81 4.05 1.14; Cu 1.81 4.05 -1.14; Cu -1.82 4.05 1.14; Cu -1.82 4.05 -1.14; Cu 1.78 -3.43 2.48; Cu 1.78 -3.44 -2.48; Cu -1.79 -3.43 -2.48; Cu -1.79 -3.44 2.48; Cu 1.79 2.01 3.85; Cu 1.79 2.01 -3.85; Cu -1.79 2.01 -3.85; Cu -1.79 2.01 3.85; Cu 1.80 -0.43 4.34; Cu 1.80 -0.43 -4.34; Cu -1.80 -0.43 4.34; Cu -1.80 -0.43 -4.34; Cu 0.00 -4.97 1.27; Cu 0.00 -4.97 -1.27; Cu 3.59 -1.92 3.47; Cu 3.59 -1.92 -3.47; Cu -3.59 -1.92 -3.47; Cu -3.59 -1.92 3.47; Cu 0.00 1.03 5.31; Cu 0.00 1.03 -5.31; Cu 0.00 5.52 -1.73; Cu 0.00 5.52 1.73; Cu 0.00 -4.44 3.83; Cu 0.00 -4.44 -3.83; Cu 1.78 -2.92 -4.91; Cu 1.79 -2.92 4.91; Cu -1.79 -2.92 4.91; Cu -1.79 -2.92 -4.91; Cu 0.00 3.51 4.91; Cu 0.00 3.51 -4.91; Cu 0.00 -1.42 5.88; Cu 0.00 -1.42 -5.88; Cu 3.58 1.04 5.29; Cu 3.58 1.04 -5.29; Cu -3.59 1.04 -5.29; Cu -3.59 1.04 5.29; Cu 1.79 0.05 6.79; Cu -1.79 0.05 6.79; Cu 1.79 0.05 -6.79; Cu -1.79 0.05 -6.79; Cu 3.58 -1.43 5.88; Cu 3.58 -1.43 -5.88; Cu -3.58 -1.43 5.88; Cu -3.58 -1.43 -5.88; Cu 1.79 2.53 6.33; Cu -1.80 2.53 -6.33; Cu 1.79 2.53 -6.34; Cu -1.80 2.53 6.33; Cu 0.00 6.00 4.30; Cu 0.00 6.00 -4.30; Cu 0.00 -3.91 6.33; Cu 0.00 -3.91 -6.33; Cu 0.00 1.55 7.76; Cu 0.00 1.55 -7.76; Cu 1.79 -2.41 7.38; Cu 1.79 -2.41 -7.38; Cu -1.79 -2.41 7.38; Cu -1.79 -2.41 -7.38; Cu 0.00 -0.94 8.35; Cu 0.00 -0.94 -8.35; Cu 0.00 4.04 7.37; Cu 0.00 4.04 -7.37; Cu 3.58 1.54 7.75; Cu 3.58 1.54 -7.75; Cu -3.58 1.54 7.75; Cu -3.58 1.54 -7.75; Cu 3.58 -0.94 8.35; Cu 3.58 -0.94 -8.35; Cu -3.58 -0.94 8.35; Cu -3.58 -0.94 -8.35; Cu 0.00 -6.40 6.78; Cu 0.00 -6.40 -6.78; Cu 1.79 0.53 9.19; Cu -1.79 0.53 9.19; Cu 1.79 0.53 -9.19; Cu -1.79 0.53 -9.19; Cu 0.00 -3.38 8.82; Cu 0.00 -3.38 -8.82; Cu 1.79 3.06 8.82; Cu -1.79 3.06 8.82; Cu -1.79 3.06 -8.82; Cu 1.79 3.06 -8.82; Cu 1.79 -1.89 9.91; Cu 1.79 -1.89 -9.91; Cu -1.79 -1.89 9.91; Cu -1.79 -1.89 -9.92; Cu 0.00 2.06 10.18; Cu 0.00 2.06 -10.18; Cu 0.00 -0.46 10.88; Cu 0.00 -0.46 -10.89; Cu 0.00 4.56 9.91; Cu 0.00 4.56 -9.91; Cu 0.00 -5.91 9.19; Cu 0.00 -5.91 -9.19; Cu 3.57 2.06 10.18; Cu 3.57 2.06 -10.18; Cu -3.58 2.06 10.18; Cu -3.58 2.06 -10.18; Cu 3.57 -0.46 10.88; Cu 3.57 -0.46 -10.89; Cu -3.58 -0.46 10.88; Cu -3.58 -0.46 -10.89; Cu 1.79 1.04 11.49; Cu -1.79 1.04 11.49; Cu 1.79 1.04 -11.49; Cu -1.79 1.04 -11.49; Cu 0.00 -2.88 11.35; Cu 0.00 -2.88 -11.35; Cu 1.79 3.56 11.35; Cu -1.79 3.56 11.35; Cu 1.79 3.56 -11.35; Cu -1.79 3.56 -11.35; Cu 0.00 -5.41 11.49; Cu 0.00 -5.41 -11.49; Cu 1.79 -1.39 12.62; Cu -1.79 -1.39 12.62; Cu 0.00 2.38 12.62; Cu 1.79 -4.06 12.62; Cu -1.79 -4.06 12.62; Cu 0.00 5.06 12.62"}, "run_times": ["relaxations with the learned potential PET-MAD, which propose the guest's sites, 3 runs (108 to 150 atoms): 149 to 306 s each on 16 vCPUs (AMD EPYC).", "r²SCAN relaxation, 4 runs (108 to 109 atoms): 95 to 499 s each on 8 vCPUs (AMD EPYC, Intel Xeon).", "r²SCAN single point, with a search for lower electronic states, in the DFT code, 11 runs (108 to 151 atoms): 354 to 3,677 s each on 16 vCPUs (AMD EPYC, AMD EPYC 9755, Intel Xeon).", "PBEsol stresses of the perfect crystal, for its lattice, in the DFT code (1 atoms): 4 s on 16 vCPUs (AMD EPYC).", "PBEsol single point, with a search for lower electronic states, in the DFT code, 2 runs (108 atoms): 319 to 336 s each on 8 vCPUs (AMD EPYC).", "RPBE stresses of the perfect crystal, for its lattice, in the DFT code (1 atoms): 5 s on 16 vCPUs (AMD EPYC).", "RPBE single point, with a search for lower electronic states, in the DFT code, 2 runs (108 atoms): 373 to 466 s each on 8 vCPUs (AMD EPYC).", "r²SCAN relaxation, 17 runs (150 to 151 atoms): 128 to 649 s each on 16 vCPUs (AMD EPYC, AMD EPYC 9755, Intel Xeon, Intel Xeon 6975P-C).", "PBEsol single point, with a search for lower electronic states, in the DFT code (150 atoms): 1,080 s on 16 vCPUs (Intel Xeon).", "PBEsol single point, with a search for lower electronic states, in the DFT code, 2 runs (150 atoms): 21 to 34 s each on one H200.", "RPBE single point, with a search for lower electronic states, in the DFT code (150 atoms): 658 s on 16 vCPUs (Intel Xeon 6975P-C).", "RPBE single point, with a search for lower electronic states, in the DFT code, 2 runs (150 atoms): 21 to 28 s each on one H200.", "r²SCAN relaxation (150 atoms): 16 s on one H200.", "r²SCAN single point, with a search for lower electronic states, in the DFT code, 3 runs (150 atoms): 61 to 63 s each on one H100.", "PBEsol single point, with a search for lower electronic states, in the DFT code, 2 runs (150 atoms): 30 s each on one H100.", "RPBE single point, with a search for lower electronic states, in the DFT code, 2 runs (150 atoms): 32 to 37 s each on one H100."]}